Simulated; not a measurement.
{"series": "Ordered monolayers: R–COOH → RCOO* + ½ H₂; bare TiN(100); 3.20 molecules per nm²", "what_changes": "the tail", "about": "These values are gathered from the members' own records, and the series may have further members that aren't given here. A pair of members is compared in the methods that have both. The methods disagree on it if two put it in opposite orders, each by more than any stated margin, and it's otherwise too close to tell if one is within that margin. Signs are counted likewise. A percentage is null where the mean size is within the margin. Agreement between methods doesn't show that they're right.", "quantities": [{"quantity": "the energy of the equation, per molecule, in eV", "methods_and_checks": ["Plane-wave PAW DFT in VASP 6.6.1, at 0 K with no vibrations. rev-vdW-DF2 relaxed the structures, and r²SCAN+rVV10, optB88-vdW and BEEF-vdW are single points on those. These calculations missed our marks against measured monolayers, as their changes of work function are off by 69 to 87%, mostly too negative, and their energies are unchecked. A second, harder search of 55 random layers found a packing over 0.1 eV lower for 3 of them, by up to 0.3 eV (16%). It moved their changes of work function, which depend strongly on the packing, by about 0.14 eV (12%) on average, and by up to 1.6 eV."], "members": [{"member": "R = ethyl", "rev-vdW-DF2": -2.35, "r²SCAN+rVV10": -2.61, "optB88-vdW": -2.57, "BEEF-vdW": -2.15}, {"member": "R = butyl", "rev-vdW-DF2": -2.55, "r²SCAN+rVV10": -2.83, "optB88-vdW": -2.86, "BEEF-vdW": -2.27}, {"member": "R = 1H,1H,2H,2H-perfluorohexyl", "rev-vdW-DF2": -2.6, "r²SCAN+rVV10": -3.01, "optB88-vdW": -3.04, "BEEF-vdW": -2.44}, {"member": "R = pentafluorophenyl", "rev-vdW-DF2": -2.66, "r²SCAN+rVV10": -3.03, "optB88-vdW": -3.02, "BEEF-vdW": -2.42}, {"member": "R = phenyl", "rev-vdW-DF2": -2.51, "r²SCAN+rVV10": -2.8, "optB88-vdW": -2.77, "BEEF-vdW": -2.29}, {"member": "R = benzyl", "rev-vdW-DF2": -2.68, "r²SCAN+rVV10": -2.98, "optB88-vdW": -3.0, "BEEF-vdW": -2.37}, {"member": "R = octyl", "rev-vdW-DF2": -2.75, "r²SCAN+rVV10": -3.01, "optB88-vdW": -3.16, "BEEF-vdW": -2.5}, {"member": "R = 1H,1H,2H,2H-perfluorodecyl", "rev-vdW-DF2": -2.86, "r²SCAN+rVV10": -3.28, "optB88-vdW": -3.47, "BEEF-vdW": -2.9}, {"member": "R = 11-aminoundecyl", "rev-vdW-DF2": -3.16, "r²SCAN+rVV10": -3.44, "optB88-vdW": -3.71, "BEEF-vdW": -2.83}, {"member": "R = 11-hydroxyundecyl", "rev-vdW-DF2": -3.18, "r²SCAN+rVV10": -3.46, "optB88-vdW": -3.72, "BEEF-vdW": -2.83}, {"member": "R = undec-10-enyl", "rev-vdW-DF2": -2.97, "r²SCAN+rVV10": -3.24, "optB88-vdW": -3.48, "BEEF-vdW": -2.71}, {"member": "R = 12,12,12-trifluorododecyl", "rev-vdW-DF2": -3.14, "r²SCAN+rVV10": -3.43, "optB88-vdW": -3.74, "BEEF-vdW": -2.84}, {"member": "R = biphenyl-4-yl", "rev-vdW-DF2": -2.79, "r²SCAN+rVV10": -3.1, "optB88-vdW": -3.21, "BEEF-vdW": -2.5}, {"member": "R = dodecyl", "rev-vdW-DF2": -3.13, "r²SCAN+rVV10": -3.39, "optB88-vdW": -3.69, "BEEF-vdW": -2.82}, {"member": "R = octadecyl", "rev-vdW-DF2": -3.61, "r²SCAN+rVV10": -3.87, "optB88-vdW": -4.39, "BEEF-vdW": -3.2}], "agreement": {"margin": 0.1, "all methods": {"on_each_member's_sign": {"agree": 15, "disagree": 0}, "on_each_pair's_order": {"agree": 79, "disagree": 1, "too_close_to_tell": 25}}, "r²SCAN+rVV10 against rev-vdW-DF2": {"on_each_member's_sign": {"agree": 15, "disagree": 0}, "on_each_pair's_order": {"agree": 85, "disagree": 0, "too_close_to_tell": 20}, "mean_difference": -0.303, "mean_absolute_difference_as_percent_of_the_mean_size": 10.6, "mean_absolute_difference_in_changes_between_members_as_percent_of_their_mean_size": 14.3}, "optB88-vdW against rev-vdW-DF2": {"on_each_member's_sign": {"agree": 15, "disagree": 0}, "on_each_pair's_order": {"agree": 88, "disagree": 0, "too_close_to_tell": 17}, "mean_difference": -0.459, "mean_absolute_difference_as_percent_of_the_mean_size": 16.0, "mean_absolute_difference_in_changes_between_members_as_percent_of_their_mean_size": 46.4}, "BEEF-vdW against rev-vdW-DF2": {"on_each_member's_sign": {"agree": 15, "disagree": 0}, "on_each_pair's_order": {"agree": 79, "disagree": 1, "too_close_to_tell": 25}, "mean_difference": 0.258, "mean_absolute_difference_as_percent_of_the_mean_size": 9.2, "mean_absolute_difference_in_changes_between_members_as_percent_of_their_mean_size": 28.0}}}, {"quantity": "the change of work function, in eV", "methods_and_checks": ["Plane-wave PAW DFT in VASP 6.6.1, at 0 K with no vibrations. rev-vdW-DF2 relaxed the structures, and r²SCAN+rVV10, optB88-vdW and BEEF-vdW are single points on those. These calculations missed our marks against measured monolayers, as their changes of work function are off by 69 to 87%, mostly too negative, and their energies are unchecked. A second, harder search of 55 random layers found a packing over 0.1 eV lower for 3 of them, by up to 0.3 eV (16%). It moved their changes of work function, which depend strongly on the packing, by about 0.14 eV (12%) on average, and by up to 1.6 eV."], "members": [{"member": "R = ethyl", "rev-vdW-DF2": 0.04, "r²SCAN+rVV10": 0.14, "optB88-vdW": 0.08, "BEEF-vdW": 0.18}, {"member": "R = butyl", "rev-vdW-DF2": 0.2, "r²SCAN+rVV10": 0.31, "optB88-vdW": 0.24, "BEEF-vdW": 0.31}, {"member": "R = 1H,1H,2H,2H-perfluorohexyl", "rev-vdW-DF2": 1.14, "r²SCAN+rVV10": 1.26, "optB88-vdW": 1.19, "BEEF-vdW": 1.28}, {"member": "R = pentafluorophenyl", "rev-vdW-DF2": 1.28, "r²SCAN+rVV10": 1.38, "optB88-vdW": 1.34, "BEEF-vdW": 1.43}, {"member": "R = phenyl", "rev-vdW-DF2": -0.12, "r²SCAN+rVV10": -0.01, "optB88-vdW": -0.09, "BEEF-vdW": 0.0}, {"member": "R = benzyl", "rev-vdW-DF2": 0.26, "r²SCAN+rVV10": 0.37, "optB88-vdW": 0.3, "BEEF-vdW": 0.38}, {"member": "R = octyl", "rev-vdW-DF2": 0.16, "r²SCAN+rVV10": 0.26, "optB88-vdW": 0.21, "BEEF-vdW": 0.28}, {"member": "R = 1H,1H,2H,2H-perfluorodecyl", "rev-vdW-DF2": 2.03, "r²SCAN+rVV10": 2.15, "optB88-vdW": 2.07, "BEEF-vdW": 2.18}, {"member": "R = 11-aminoundecyl", "rev-vdW-DF2": 0.31, "r²SCAN+rVV10": 0.41, "optB88-vdW": 0.35, "BEEF-vdW": 0.44}, {"member": "R = 11-hydroxyundecyl", "rev-vdW-DF2": -0.07, "r²SCAN+rVV10": 0.03, "optB88-vdW": -0.03, "BEEF-vdW": 0.06}, {"member": "R = undec-10-enyl", "rev-vdW-DF2": 0.29, "r²SCAN+rVV10": 0.39, "optB88-vdW": 0.32, "BEEF-vdW": 0.4}, {"member": "R = 12,12,12-trifluorododecyl", "rev-vdW-DF2": 0.86, "r²SCAN+rVV10": 0.98, "optB88-vdW": 0.9, "BEEF-vdW": 0.99}, {"member": "R = biphenyl-4-yl", "rev-vdW-DF2": 0.11, "r²SCAN+rVV10": 0.24, "optB88-vdW": 0.15, "BEEF-vdW": 0.23}, {"member": "R = dodecyl", "rev-vdW-DF2": 0.2, "r²SCAN+rVV10": 0.31, "optB88-vdW": 0.24, "BEEF-vdW": 0.31}, {"member": "R = octadecyl", "rev-vdW-DF2": 0.17, "r²SCAN+rVV10": 0.27, "optB88-vdW": 0.21, "BEEF-vdW": 0.29}], "agreement": {"margin": 0.3, "all methods": {"on_each_member's_sign": {"agree": 5, "disagree": 0, "too_close_to_tell": 10}, "on_each_pair's_order": {"agree": 56, "disagree": 0, "too_close_to_tell": 49}}, "r²SCAN+rVV10 against rev-vdW-DF2": {"on_each_member's_sign": {"agree": 5, "disagree": 0, "too_close_to_tell": 10}, "on_each_pair's_order": {"agree": 56, "disagree": 0, "too_close_to_tell": 49}, "mean_difference": 0.109, "mean_absolute_difference_as_percent_of_the_mean_size": 22.5, "mean_absolute_difference_in_changes_between_members_as_percent_of_their_mean_size": 1.8}, "optB88-vdW against rev-vdW-DF2": {"on_each_member's_sign": {"agree": 5, "disagree": 0, "too_close_to_tell": 10}, "on_each_pair's_order": {"agree": 56, "disagree": 0, "too_close_to_tell": 49}, "mean_difference": 0.0413, "mean_absolute_difference_as_percent_of_the_mean_size": 8.6, "mean_absolute_difference_in_changes_between_members_as_percent_of_their_mean_size": 1.2}, "BEEF-vdW against rev-vdW-DF2": {"on_each_member's_sign": {"agree": 5, "disagree": 0, "too_close_to_tell": 10}, "on_each_pair's_order": {"agree": 56, "disagree": 0, "too_close_to_tell": 49}, "mean_difference": 0.127, "mean_absolute_difference_as_percent_of_the_mean_size": 26.2, "mean_absolute_difference_in_changes_between_members_as_percent_of_their_mean_size": 2.5}}}]}